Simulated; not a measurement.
{"property": "structure and energy of a dislocation's core", "host": "BAs", "host_structure": "zinc-blende", "dislocation": "90° Shockley partial", "burgers_vector": "1/6⟨112⟩, 1.95 Å long", "line": "⟨110⟩", "glide_plane": "{111}", "form": "glide set, with the single-period reconstruction", "series": "The 90° Shockley partial by host and by form, and the dislocations of BAs.", "cell": "A periodic cell of 288 atoms, 6.8 Å long along the line, has two straight dislocations of opposite sign, joined by a ribbon of intrinsic stacking fault. Each lies 16 Å from the nearest other, and the cell was strained to cancel its mean stress, except along the line. The two cores are chemically unlike, and can carry opposite charges, which shifts each one's electrostatic potential.", "method": "Plane-wave PAW DFT, at 0 K, with no vibrations or spin–orbit coupling. Every run has a cutoff of 330 eV (the middle of its fade, and below the program's default for many elements), with the DFT code's larger frozen core for As, and Gaussian smearing of 0.01 eV. r²SCAN relaxed the structures, at its own lattice. The values in HSE06 and a dielectric-dependent r²SCAN hybrid (10.7% exact exchange, which is 1/ε∞ in r²SCAN) are single points on those. Each supercell's energy follows the DFT code's search for lower electronic states, magnetic ones included. Forces are under 0.005 eV/Å on a 1×1×2 k-mesh that is shifted by a quarter step. The final energies and bands are on Γ-centred meshes, of 1×1×6 in r²SCAN, and 1×1×4 in HSE06 and the dielectric-dependent r²SCAN hybrid.", "search": "Classical potentials, fitted to other crystals of this sort or to this one, relaxed 708 starts from elasticity, some after heating. DFT relaxed 3 of their low or well-known forms. The learned potential PET-MAD then relaxed 320 random leaps from the lowest, and DFT relaxed 1 of its other forms. Only neutral, stoichiometric cells of this period were tried.", "definition": "Energies are for each Å of one dislocation, as the mean of the two. The excess is over the same atoms in the perfect crystal, and depends on this cell. The core's energy is that less the array's anisotropic elastic energy and the fault's, such that a lone dipole of width d along x has 2 E_core + 2 K ln(d/b) + γd. So it depends on the choice of b as the core's radius. The excess volume is the cell's over the crystal's for the same atoms, at the crystal's length along the line. Forms are compared by the core's energy, with r²SCAN's elastic and fault energies in every method.", "known_errors": "This kind of calculation missed its check against measurements. Only 4 of 11 HSE06 level depths were within a factor of 1.5 (median error 61%), and those of partials in CdTe, ZnSe and GaN, which charge each other in these cells, were 680–850% too deep. r²SCAN matched 9 of 11 imaged forms, no better than guessing, missing AlN's edge and GaN's mixed core. Two spacings in CdTe were 1% and 11% too wide. Energies and bond lengths are unchecked. For the lowest forms of 12 partials and Lomer dislocations, a cell with 1.8 times the atoms changed the core's energy by 0.005 eV/Å (2%) on average, and the array's HSE06 gap by 0.05 eV (5%). Split and metallic cores can change several times as much. In 19 random cases, twice as many leaps from another seed found a lower form twice, by up to 0.015 eV/Å (4%), and once missed the first search's, by 0.07 eV/Å (12%). In 58 tests of r²SCAN, PBEsol and RPBE on small cells, these settings gave forces within 0.5% of those at 600 eV with the default cores.", "doubts": ["Some of these results are doubtful; see the notes after them."], "excess_energy_eV_per_ang": {"r²SCAN": 0.952, "HSE06": 1.003, "dielectric-dependent r²SCAN hybrid": 1.004}, "agreement": "They span 0.052 eV/Å, or 5% of their mean size.", "in_r²SCAN": {"core_energy_eV_per_ang": 0.302, "elastic_energy_eV_per_ang": 0.618, "prefactor_K_eV_per_ang": 0.298, "fault_energy_mJ_per_m2": 59, "excess_volume_ang3_per_ang": 0.8, "crystal": {"lattice_ang": {"a": 4.785}, "stiffness_GPa": {"C11": 289, "C12": 66, "C44": 157}}}, "forms": {"energy_over_r²SCAN's_lowest_form_eV_per_ang": {"glide set, with the double-period reconstruction": {"r²SCAN": 0.0, "HSE06": 0.0, "dielectric-dependent r²SCAN hybrid": 0.0}, "glide set, with the single-period reconstruction": {"r²SCAN": 0.045, "HSE06": 0.079, "dielectric-dependent r²SCAN hybrid": 0.066}}, "agreement": "No method puts another form more than 0.005 eV/Å below r²SCAN's lowest.", "starts_that_gave_no_form_of_their_own": {"glide set, unreconstructed": "It became like the form: glide set, with the single-period reconstruction."}}, "Kohn_Sham_levels": {"about": "In eV above the perfect crystal's valence edge, as the potential at the atoms farthest from the cores places it, and at the mesh's k-points. They include the shifts from the array's strain and its fault. Where has_gap is false, bands overlap or are partly filled. bands has up to four filled and four empty ones that reach into the gap (in a magnetic cell each is one spin's), each as its lowest and highest level, its filling, and at its end nearest mid-gap its shares within 2.3 bonds of the As core and the B core (where an even spread gives 0.12).", "r²SCAN": {"crystal's_gap": 1.4, "highest_filled_level": 0.07, "lowest_empty_level": 0.06, "has_gap": false}, "HSE06": {"crystal's_gap": 1.84, "highest_filled_level": 0.03, "lowest_empty_level": 0.1, "has_gap": false, "bands": [[-0.52, 0.1, 0.75, 0.11, 0.18], [-0.52, 0.11, 0.75, 0.08, 0.28], [0.03, 0.99, 0.5, 0.08, 0.32], [0.99, 1.94, 0.0, 0.86, 0.0]]}, "dielectric-dependent r²SCAN hybrid": {"crystal's_gap": 1.9, "highest_filled_level": 0.02, "lowest_empty_level": 0.22, "has_gap": false}}, "structure_in_r²SCAN": {"about": "z is along the line, and y normal to {111}. The atoms nearest to a core are given as element, x, y and z in Å from its middle, and Löwdin charge in e (less the cell's mean). Atoms count as bonded within 1.2 times the crystal's bond, and like ones that share no unlike neighbour within 1.22 times their covalent radii's sum and 1.4 bonds (1.5 if both lack a neighbour). A core is named after the element of most of its oddly bonded atoms.", "cell_ang": [[16.58, -16.64, -0.12], [18.54, 16.64, -0.18], [0.0, 0.0, 6.77]], "As core": {"period_ang": 3.38, "in_6.77_ang_of_line": {"rings_of_3_4_5_or_7_atoms": {"5": 2, "7": 6}, "atoms_without_their_four_usual_neighbours": {"As bonded to 1 As and 3 B": 4}}, "shortest_and_longest_bonds_ang": {"B–As": [2.02, 2.23], "As–As": [2.86, 2.86]}, "least_and_greatest_bond_angle_deg": [84, 143], "least_and_greatest_Voronoi_volume_percent_over_the_crystal's": [-5.9, 12.1], "electron's_potential_energy_around_it_over_the_far_atoms'_eV": 0.05, "atoms": ["As -1.07 -0.40 5.21 0.40", "As -1.07 -0.40 1.83 0.40", "As 1.33 -0.41 6.76 0.42", "As 1.33 -0.41 3.38 0.42", "B -1.93 0.39 3.51 -0.56", "B -1.93 0.39 0.12 -0.56", "B 2.18 0.39 5.09 -0.57", "B 2.18 0.39 1.70 -0.57", "B -1.26 -2.42 1.78 -0.62", "B -1.26 -2.42 5.17 -0.62", "B 1.54 -2.43 0.04 -0.62", "B 1.54 -2.43 3.42 -0.62", "As -1.51 2.45 0.09 0.54", "As -1.51 2.45 3.48 0.54", "As 1.74 2.45 1.74 0.55", "As 1.74 2.45 5.13 0.55", "B 0.63 3.07 3.45 -0.53", "B 0.63 3.07 0.06 -0.53", "As -0.36 -3.14 0.08 0.64", "As -0.36 -3.14 3.46 0.64", "As -3.92 -0.23 3.50 0.60", "As -3.92 -0.23 0.11 0.60"]}, "B core": {"period_ang": 3.38, "in_6.77_ang_of_line": {"rings_of_3_4_5_or_7_atoms": {"5": 2, "7": 6}, "atoms_without_their_four_usual_neighbours": {"B bonded to 3 As and 1 B": 4}}, "shortest_and_longest_bonds_ang": {"B–As": [2.0, 2.2], "B–B": [1.8, 1.8]}, "least_and_greatest_bond_angle_deg": [95, 133], "least_and_greatest_Voronoi_volume_percent_over_the_crystal's": [-8.0, 7.6], "electron's_potential_energy_around_it_over_the_far_atoms'_eV": 0.11, "atoms": ["B 0.76 0.23 4.48 -0.47", "B 0.76 0.23 1.09 -0.47", "B -0.93 0.22 0.49 -0.47", "B -0.93 0.22 3.87 -0.47", "As 1.72 -0.59 6.28 0.55", "As 1.72 -0.59 2.90 0.55", "As -1.89 -0.60 5.45 0.55", "As -1.89 -0.60 2.06 0.55", "As 1.27 2.22 4.86 0.60", "As 1.27 2.22 1.47 0.60", "As -1.44 2.21 0.06 0.60", "As -1.44 2.21 3.44 0.60", "B 0.40 2.98 3.20 -0.62", "B 0.40 2.98 6.59 -0.62", "B 1.50 -2.68 3.19 -0.54", "B 1.50 -2.68 6.57 -0.54", "B -1.64 -2.69 5.12 -0.55", "B -1.64 -2.69 1.74 -0.55", "As -0.56 -3.34 3.38 0.54", "As -0.56 -3.34 6.76 0.54", "B -2.39 2.88 5.12 -0.60", "B -2.39 2.88 1.73 -0.60", "B 3.77 0.01 6.46 -0.57", "B 3.77 0.01 3.07 -0.57", "B -3.93 0.02 5.25 -0.58", "B -3.93 0.02 1.86 -0.58"]}}, "notes_on_the_results": {"doubts": ["In r²SCAN this cell has little or no gap, so its energy and structure may depend on the few k-points along the line, and a hybrid's gap or moments there can be false.", "The DFT code warned of small_band_overlap in the dielectric-dependent r²SCAN hybrid.", "The DFT code warned of uneven_filling in the dielectric-dependent r²SCAN hybrid."]}, "run_times": ["r²SCAN relaxations of a clean dipole's atoms and cell, in the DFT code, 3 runs (288 atoms): 470 to 1,259 s each on 8 vCPUs (AMD EPYC).", "r²SCAN band edges of a clean dipole, in the DFT code, 2 runs (288 atoms): 20 to 45 s each on 16 vCPUs (AMD EPYC).", "r²SCAN band edges of a clean dipole, in the DFT code (288 atoms): 18 s on one H100.", "r²SCAN single point of a clean dipole, with a search for lower electronic states, in the DFT code (288 atoms): 682 s on 16 vCPUs (AMD EPYC).", "HSE06 single point of a clean dipole, with a search for lower electronic states, in the DFT code (288 atoms): 24 s on one H100.", "dielectric-dependent r²SCAN hybrid single point of a clean dipole, with a search for lower electronic states, in the DFT code (288 atoms): 102 s on one H200.", "r²SCAN relaxations of the stacking fault alone, in the DFT code (12 atoms): 33 s on 8 vCPUs (AMD EPYC).", "a search for other forms of the cores, with the learned potential PET-MAD, 2 runs (288 atoms): 400 to 408 s each on 16 vCPUs (Intel Xeon).", "r²SCAN single point of the perfect supercell, with a search for lower electronic states, in the DFT code (288 atoms): 108 s on 16 vCPUs (AMD EPYC).", "HSE06 single point of the perfect supercell, with a search for lower electronic states, in the DFT code (288 atoms): 19 s on one H100.", "dielectric-dependent r²SCAN hybrid single point of the perfect supercell, with a search for lower electronic states, in the DFT code (288 atoms): 28 s on one H200."]}